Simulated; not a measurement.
{"material": "One layer of GaSe-type GaTe on one polar layer of α-In₂Se₃, in both of its polarities", "series": ["One layer of a semiconductor on one of α-In₂Se₃: the semiconductor, and with it the polar layer's strain changes", "One layer of GaSe-type GaTe on one polar layer: the polar layer, and with it that layer's strain changes"], "method": "Plane-wave PAW DFT in VASP, with static nuclei and a dipole correction, for a free-standing stack. It's relaxed in r²SCAN+rVV10 at 480 eV and 9×9 k-points, and again in each of rev-vdW-DF2 and optB86b-vdW, on that method's own lattice. The cell has 1×1 of the semiconductor, on its own lattice, over 1×1 of the polar layer, which is strained to fit it. Their lattices are 0° apart. HSE06-D3(BJ) gives single points on the r²SCAN+rVV10 structures, at 350 eV and 6×6 k-points. Levels are generalised Kohn–Sham ones, on the mesh and the lines of symmetry, or for HSE06 on its mesh and at the main method's edges and valleys. Spin–orbit coupling is left out unless it's named, and starts with spin were tried in r²SCAN+rVV10. Each layer's type of structure is assumed, and it may never have been made in that form. In each polarity, every registry in which the layers share a threefold axis was roughly relaxed in rev-vdW-DF2, with the semiconductor as it is and turned by 60°, and all methods take the lowest. No lower symmetry was tried. Where the gap is small in rev-vdW-DF2, rev-vdW-DF2 with spin–orbit coupling and optB86b-vdW, the levels, the step and any moved electrons are from a single point with a smearing of 0.01 eV, in place of 0.05. The FFT grids are set by hand, so that compared runs share them, and VASP warns wherever one is under its accurate size.", "definitions": "The binding energy is against the layers alone on the same lattice, per area of one interface, and a spacing is between the facing planes of atoms. The potential's step is the electrostatic potential in the vacuum above less that below, and so is positive where the dipole points up. An electron's vacuum level is that much higher below than above. The polarisation is the dipole per area, which is ε₀ times the step. The moved electrons are those that cross the middle of a gap as the layers are put together. A layer's edge is its highest filled or lowest empty state that lies mostly on its atoms, and is null if under 70% of that state does, if it may be a nearly free state, if the filled and empty bands cross, or if none was among the calculated bands.", "known_errors": ["These junctions weren't checked against measurements. The polar layer's strain moves its band edges, and a real junction would have a moiré in its place.", "These methods' gaps, HSE06's included, are usually under a free layer's quasiparticle gap, so they can close the gap, and move charge across it, where a real junction wouldn't."], "layers_from_the_bottom": [{"layer": "α-In₂Se₃", "structure": "of α-In₂Se₃'s type", "r²SCAN+rVV10": {"own_lattice_constant_A": 4.028, "strain_percent": 0.9, "size_of_its_own_step_V": 1.346}}, {"layer": "GaSe-type GaTe", "structure": "of GaSe's type", "r²SCAN+rVV10": {"own_lattice_constant_A": 4.064, "strain_percent": 0.0, "size_of_its_own_step_V": 0.0}}], "polarities": {"its dipole towards the semiconductor, which lies on its fourfold side": {"spacing_A": {"r²SCAN+rVV10": 3.28}, "potential's_step_V": {"r²SCAN+rVV10": 1.417, "HSE06-D3(BJ)": 1.436}, "electrons_moved_up_to_the_semiconductor_1e12_per_cm2": {"r²SCAN+rVV10": [-1.98]}, "gap_eV": {"r²SCAN+rVV10": 1.26, "HSE06": 1.618}, "valence_and_conduction_edges_against_the_vacuum_above_eV": {"r²SCAN+rVV10": [-5.338, -4.077], "HSE06": [-5.57, -3.952]}, "their_places": {"r²SCAN+rVV10": ["0.30 of the way from Γ to M, with 100% and 0% on the layers from the bottom", "Γ, with 78% and 22% on the layers from the bottom"], "HSE06": ["0.30 of the way from Γ to M, with 100% and 0% on the layers from the bottom", "Γ, with 80% and 20% on the layers from the bottom"]}, "alignment": {"r²SCAN+rVV10": "straddling, with the valence edge on the polar layer and the conduction edge on the polar layer", "HSE06": "straddling, with the valence edge on the polar layer and the conduction edge on the polar layer"}, "semiconductor's_valence_and_conduction_edges_over_the_polar_layer's_eV": {"r²SCAN+rVV10": [null, 0.281], "HSE06": [-0.02, 0.343]}, "semiconductor's_edges_against_the_vacuum_below_the_polar_layer_eV": {"r²SCAN+rVV10": [null, -5.215], "HSE06": [-7.026, -5.046]}}, "its dipole away from the semiconductor, which lies on its sixfold side": {"spacing_A": {"r²SCAN+rVV10": 3.2}, "potential's_step_V": {"r²SCAN+rVV10": -1.012, "HSE06-D3(BJ)": -1.137}, "electrons_moved_up_to_the_semiconductor_1e12_per_cm2": {"r²SCAN+rVV10": [-7.55]}, "gap_eV": {"r²SCAN+rVV10": 0.296, "HSE06": 0.477}, "valence_and_conduction_edges_against_the_vacuum_above_eV": {"r²SCAN+rVV10": [-5.4, -5.104], "HSE06": [-5.607, -5.13]}, "their_places": {"r²SCAN+rVV10": ["0.23 of the way from Γ to K, with 12% and 88% on the layers from the bottom", "Γ, with 72% and 28% on the layers from the bottom"], "HSE06": ["0.23 of the way from Γ to K, with 11% and 89% on the layers from the bottom", "Γ, with 82% and 18% on the layers from the bottom"]}, "alignment": {"r²SCAN+rVV10": "staggered, with the valence edge on the semiconductor and the conduction edge on the polar layer", "HSE06": "staggered, with the valence edge on the semiconductor and the conduction edge on the polar layer"}, "semiconductor's_valence_and_conduction_edges_over_the_polar_layer's_eV": {"r²SCAN+rVV10": [null, 1.484], "HSE06": [1.233, 1.69]}, "semiconductor's_edges_against_the_vacuum_below_the_polar_layer_eV": {"r²SCAN+rVV10": [-4.388, -2.608], "HSE06": [-4.471, -2.303]}}}, "changes_as_the_dipole_turns_towards_the_semiconductor": {"energy_meV_per_A2": {"r²SCAN+rVV10": 1.42, "HSE06-D3(BJ)": 2.07}, "methods_agree_on_the_lower_polarity": "yes", "potential's_step_V": {"r²SCAN+rVV10": 2.429, "HSE06-D3(BJ)": 2.573}, "mean_electrostatic_potential_at_the_semiconductor's_atoms_over_the_polar_layer's_V": {"r²SCAN+rVV10": 1.126, "HSE06": 1.222}, "semiconductor's_valence_edge_over_the_polar_layer's_eV": {"HSE06": -1.252}, "semiconductor's_conduction_edge_over_the_polar_layer's_eV": {"r²SCAN+rVV10": -1.204, "HSE06": -1.347, "methods_agree_on_the_sign": "yes"}}, "r²SCAN+rVV10_structure_with_the_dipole_towards_the_semiconductor": {"cell_A": [[3.5194, -2.0319, 0.0], [3.5194, 2.0319, 0.0], [0.0, 0.0, 29.0]], "fractional_positions": {"Se": "0.3333 0.3333 0.2427; 0.6667 0.6667 0.3452; 0.3333 0.3333 0.4741", "In": "0.0000 0.0000 0.2874; 0.6667 0.6667 0.4318", "Te": "0.0000 0.0000 0.5872; 0.0000 0.0000 0.7579", "Ga": "0.6667 0.6667 0.6307; 0.6667 0.6667 0.7144"}}, "run_times": ["r²SCAN+rVV10 relaxation in VASP, 5 runs (4 to 5 atoms): 115 to 393 s each on 8 vCPUs (AMD EPYC, Intel Xeon).", "rev-vdW-DF2 relaxation in VASP, 17 runs (4 to 9 atoms): 54 to 354 s each on 8 vCPUs (AMD EPYC).", "r²SCAN+rVV10 relaxation in VASP, 2 runs (9 atoms): 442 to 681 s each on 16 vCPUs (AMD EPYC, Intel Xeon).", "r²SCAN+rVV10 single point and bands in VASP, 2 runs (9 atoms): 243 to 349 s each on 16 vCPUs (AMD EPYC).", "r²SCAN+rVV10 single points in VASP (4 atoms): 208 s on 8 vCPUs (AMD EPYC).", "rev-vdW-DF2 single point and bands in VASP, 3 runs (9 atoms): 129 to 170 s each on 16 vCPUs (AMD EPYC).", "rev-vdW-DF2 single point and bands with spin–orbit coupling in VASP, 3 runs (9 atoms): 464 to 986 s each on 32 vCPUs (AMD EPYC, Intel Xeon).", "rev-vdW-DF2 single points in VASP (4 atoms): 145 s on 8 vCPUs (AMD EPYC).", "optB86b-vdW relaxation in VASP, 5 runs (4 to 9 atoms): 119 to 333 s each on 8 vCPUs (AMD EPYC, Intel Xeon).", "optB86b-vdW single point and bands in VASP, 3 runs (9 atoms): 137 to 290 s each on 16 vCPUs (AMD EPYC).", "optB86b-vdW single points in VASP (4 atoms): 102 s on 8 vCPUs (Intel Xeon).", "r²SCAN+rVV10 single points with spin in VASP, 2 runs (9 atoms): 467 to 621 s each on 16 vCPUs (AMD EPYC).", "r²SCAN+rVV10 single points of the layers, together and alone, in VASP, 2 runs (9 atoms): 341 to 392 s each on 16 vCPUs (AMD EPYC).", "HSE06-D3(BJ) single point in VASP, 2 runs (9 atoms): 466 to 631 s each on 32 vCPUs (AMD EPYC)."]}